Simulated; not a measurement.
{"series": "The 180° wall on (010), with the tetragonal pattern reversed and the polar layers in register, which is locally Pbca, moving so that the threefold oxygens pass through the cations' plane, into the next tetrahedron along c, in Hf₀.₅Zr₀.₅O₂ (ordered, in planes that alternate along c), with a vacancy of O, neutral, at (0.25, 0.25, 0.25) of the non-polar parent's cell", "what_changes": "the biaxial strain", "about": "These values are gathered from the members' own records, and the series may have further members that aren't given here. A pair of members is compared in the methods that have both. The methods disagree on it if two put it in opposite orders, each by more than any stated margin, and it's otherwise too close to tell if one is within that margin. Signs are counted likewise. A percentage is null where the mean size is within the margin. Agreement between methods doesn't show that they're right.", "quantities": [{"quantity": "the defect's binding energy to the wall, in eV", "methods_and_checks": ["Plane-wave PAW DFT at 0 K in the DFT code. The structures are r²SCAN+rVV10's, and the other methods are single points on those, scaled to their own lattices. No measured binding energy was found. In cells of 1.5 to 2.25 times the area, those of 54 cases in wurtzites changed on average by 7% of their mean size (one more took another form), three in PbTiO₃ by 27% and nine in HfO₂ by 23%."], "members": [{"member": "0%", "r²SCAN": 0.003, "PBEsol": 0.007, "LDA": 0.006}, {"member": "+1%", "r²SCAN": 0.015, "PBEsol": 0.016, "LDA": 0.011, "HSE06": 0.014}]}, {"quantity": "the barrier of the step through the defect, as the mean of its two directions, less the clean wall's, in eV", "methods_and_checks": ["Plane-wave PAW DFT at 0 K in the DFT code. The structures are r²SCAN+rVV10's, and the other methods are single points on those, scaled to their own lattices. These barriers are for a periodic cell, and none has been checked against a measurement. In AlN eight defects' effects on one changed by 100% of their mean size, on average, in a cell of twice the area."], "members": [{"member": "0%", "r²SCAN+rVV10": 0.046, "r²SCAN": 0.049, "PBEsol": 0.039, "LDA": 0.037, "HSE06": 0.045}, {"member": "+1%", "r²SCAN+rVV10": 0.04, "r²SCAN": 0.042, "PBEsol": 0.032, "LDA": 0.032, "HSE06": 0.038}], "agreement": {"margin": 0.02, "all methods": {"on_each_member's_sign": {"agree": 2, "disagree": 0}, "on_each_pair's_order": {"agree": 0, "disagree": 0, "too_close_to_tell": 1}}, "r²SCAN against r²SCAN+rVV10": {"on_each_member's_sign": {"agree": 2, "disagree": 0}, "on_each_pair's_order": {"agree": 0, "disagree": 0, "too_close_to_tell": 1}, "mean_difference": 0.0025, "mean_absolute_difference_as_percent_of_the_mean_size": 5.8, "mean_absolute_difference_in_changes_between_members_as_percent_of_their_mean_size": null}, "PBEsol against r²SCAN+rVV10": {"on_each_member's_sign": {"agree": 2, "disagree": 0}, "on_each_pair's_order": {"agree": 0, "disagree": 0, "too_close_to_tell": 1}, "mean_difference": -0.0075, "mean_absolute_difference_as_percent_of_the_mean_size": 17.4, "mean_absolute_difference_in_changes_between_members_as_percent_of_their_mean_size": null}, "LDA against r²SCAN+rVV10": {"on_each_member's_sign": {"agree": 2, "disagree": 0}, "on_each_pair's_order": {"agree": 0, "disagree": 0, "too_close_to_tell": 1}, "mean_difference": -0.0085, "mean_absolute_difference_as_percent_of_the_mean_size": 19.8, "mean_absolute_difference_in_changes_between_members_as_percent_of_their_mean_size": null}, "HSE06 against r²SCAN+rVV10": {"on_each_member's_sign": {"agree": 2, "disagree": 0}, "on_each_pair's_order": {"agree": 0, "disagree": 0, "too_close_to_tell": 1}, "mean_difference": -0.0015, "mean_absolute_difference_as_percent_of_the_mean_size": 3.5, "mean_absolute_difference_in_changes_between_members_as_percent_of_their_mean_size": null}}}, {"quantity": "the highest climb to pass the defect, in the harder direction, less the clean wall's barrier, in eV", "methods_and_checks": ["Plane-wave PAW DFT at 0 K in the DFT code. The structures are r²SCAN+rVV10's, and the other methods are single points on those, scaled to their own lattices. These barriers are for a periodic cell, and none has been checked against a measurement. In AlN eight defects' effects on one changed by 100% of their mean size, on average, in a cell of twice the area."], "members": [{"member": "0%", "r²SCAN+rVV10": 0.047, "r²SCAN": 0.049, "PBEsol": 0.041, "LDA": 0.039, "HSE06": 0.045}, {"member": "+1%", "r²SCAN+rVV10": 0.043, "r²SCAN": 0.047, "PBEsol": 0.04, "LDA": 0.038, "HSE06": 0.043}], "agreement": {"margin": 0.02, "all methods": {"on_each_member's_sign": {"agree": 2, "disagree": 0}, "on_each_pair's_order": {"agree": 0, "disagree": 0, "too_close_to_tell": 1}}, "r²SCAN against r²SCAN+rVV10": {"on_each_member's_sign": {"agree": 2, "disagree": 0}, "on_each_pair's_order": {"agree": 0, "disagree": 0, "too_close_to_tell": 1}, "mean_difference": 0.003, "mean_absolute_difference_as_percent_of_the_mean_size": 6.7, "mean_absolute_difference_in_changes_between_members_as_percent_of_their_mean_size": null}, "PBEsol against r²SCAN+rVV10": {"on_each_member's_sign": {"agree": 2, "disagree": 0}, "on_each_pair's_order": {"agree": 0, "disagree": 0, "too_close_to_tell": 1}, "mean_difference": -0.0045, "mean_absolute_difference_as_percent_of_the_mean_size": 10.0, "mean_absolute_difference_in_changes_between_members_as_percent_of_their_mean_size": null}, "LDA against r²SCAN+rVV10": {"on_each_member's_sign": {"agree": 2, "disagree": 0}, "on_each_pair's_order": {"agree": 0, "disagree": 0, "too_close_to_tell": 1}, "mean_difference": -0.0065, "mean_absolute_difference_as_percent_of_the_mean_size": 14.4, "mean_absolute_difference_in_changes_between_members_as_percent_of_their_mean_size": null}, "HSE06 against r²SCAN+rVV10": {"on_each_member's_sign": {"agree": 2, "disagree": 0}, "on_each_pair's_order": {"agree": 0, "disagree": 0, "too_close_to_tell": 1}, "mean_difference": -0.001, "mean_absolute_difference_as_percent_of_the_mean_size": 2.2, "mean_absolute_difference_in_changes_between_members_as_percent_of_their_mean_size": null}}}]}